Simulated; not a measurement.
{"material": "Pmc2₁ ScAlN₂(010) [wurtzite (10-10)] on I4₁/a BaAu₂O₄(100)", "family": "junctions of semiconductors and insulators", "design": {"substrate": "BaAu2O4", "film": "ScAlN2", "fit": 1}, "method": "One abrupt interface between two stoichiometric slabs in vacuum, at 0 K, with the film strained to the substrate. Indices are on the axes of each space group's standard setting. Each crystal was relaxed beforehand in r²SCAN+rVV10 in VASP. The learned potential PET-MAD ranked its faces and endings, and with D3 chose the arrangement, and but for magnetic metals and some other magnets set the film's thinning and inner displacements and each slab's far face, which DFT holds as they are. r²SCAN+rVV10 in our DFT code (PAW, 480 eV, dipole correction) relaxed up to 6 Å on each side of the interface, and the same atoms of each slab alone, for up to three pairs of endings. The values are those of the pair with the highest work of separation less the cost of its two cuts, which is the potential's less what the bare slabs gain in DFT. Band edges are those of the unstrained bulk crystals in HSE06, plus any spin–orbit shift from r²SCAN in VASP, lined up by the atoms' potentials in each slab's middle, and followed to the interface along any field there.", "check_against_measurements": {"summary": "The valence offsets were compared with published measurements on 103 pairs, whatever face was measured, and the conduction offsets on 40, many of them derived from measured gaps. They were 0.91 and 0.93 eV off (root mean square). Half of the valence offsets were within 0.38 eV, but 19 missed by over 1 eV, and the worst by 3.9 eV. Sorted afterwards, those with a face that is said to be made neutral by a partly filled plane, or with a warning of a field, did no better than predicting no change, and those with a gap of over 6 eV were about 1.2 eV off. The work and the dipole are unchecked. About a fifth of the library was added after this comparison: most of its magnets, ordered alloys and semimetals, every crystal of over 24 atoms, and those with Pr, Nd or a noble gas.", "properties": {"valence offset": {"bar": "missed, with a mean error in a change of 0.92 eV, against a bar of 0.35 and 1.76 for predicting no change", "least_change_taken_as_resolved": "0.95 eV"}, "conduction offset": {"bar": "missed, with a mean error in a change of 0.70 eV, against a bar of 0.35 and 1.42 for predicting no change", "least_change_taken_as_resolved": "0.95 eV"}}}, "known_limit": "Our DFT code often warns that a k-mesh, which is shifted off Γ, lacks the crystal's symmetry. For 107 bulk crystals with that warning, the HSE06 gaps were within 0.1 eV of VASP's. Its effect on the slabs is untested.", "warnings": ["Under this face, ScAlN₂'s ordered cell has planes with unlike shares of Sc and Al, where a random alloy's are alike. So its bare levels and the values belong to this ordering and ending, and needn't be the alloy's.", "ScAlN₂ is a small ordered cell, which stands for a crystal whose mixed atoms are usually disordered. Its gap and band edges may differ from a random one's by a few tenths of an eV.", "Nothing tests how far the two crystals would react in time, or whether this interface could be grown. Other faces, endings or oxygen contents can give very different values."], "caution": "Some of these results are doubtful; see the notes after them.", "substrate": {"formula": "BaAu2O4", "space_group": "I4_1/a", "lattice_lengths_A": [6.426, 6.426, 10.284], "face": "(100)", "cells_in_the_ending": 1, "outer_planes_before_relaxing": "AuO₂, O₂ at 0.8 Å, Ba₂Au₂ at 1.7 Å, O₂ at 2.7 Å (the cut goes through a plane of Au₂O₄, and leaves it partly filled, with AuO₂)", "on_the_relaxed_bare_face": "each element's outermost atom lies at a depth of 0.0 Å for Au, 0.0 Å for O and 1.3 Å for Ba", "hse06_gap_eV": 3.01, "r2scan_rvv10_gap_without_spin_orbit_coupling_eV": 1.83, "spin_orbit_coupling_included": true, "bare_ionisation_energy_eV": 6.91, "bare_electron_affinity_eV": 3.91}, "film": {"formula": "ScAlN2", "space_group": "Pmc2_1", "lattice_lengths_A": [3.322, 5.916, 4.934], "face": "(010)", "cells_in_the_ending": 1, "outer_planes_before_relaxing": "ScN, AlN at 1.0 Å, AlN at 2.8 Å", "on_the_relaxed_bare_face": "each element's outermost atom lies at a depth of 0.0 Å for Sc, 0.0 Å for N and 0.9 Å for Al", "note": "The lattice lengths are the unstrained crystal's, and the bare levels the strained film's.", "hse06_gap_eV": 4.21, "r2scan_rvv10_gap_without_spin_orbit_coupling_eV": 3.37, "spin_orbit_coupling_included": false, "bare_ionisation_energy_eV": 4.41, "bare_electron_affinity_eV": 0.2}, "fit": "4 cells of ScAlN₂(010) on 1 of BaAu₂O₄(100), with [100] along [010], in 66.1 Å² and 212 atoms; the film is strained by +4.2% and −3.3% in the plane and −0.6% along its normal", "values": {"valence_offset_eV": 0.93, "conduction_offset_eV": 2.13, "work_of_separation_J_per_m2": 2.7, "shortest_distance_across_A": 2.1, "interface_dipole_eV": -1.57, "alignment": "staggered (type II), with the lower conduction edge in BaAu₂O₄ and the higher valence edge in ScAlN₂"}, "standard_errors": {"work_of_separation_J_per_m2": 0.08, "valence_offset_eV": 0.11, "conduction_offset_eV": 0.11, "interface_dipole_eV": 0.31, "shortest_distance_across_A": 0.05}, "definitions": {"valence_offset_eV": "The film's valence edge less the substrate's.", "conduction_offset_eV": "The film's conduction edge less the substrate's.", "work_of_separation_J_per_m2": "The energy to part the interface into two relaxed slabs, with the film still strained.", "shortest_distance_across_A": "The shortest distance between an atom of the substrate and one of the film.", "interface_dipole_eV": "How far joining raises the film's levels against the substrate's, from where a common vacuum level puts them.", "standard_errors": "Rough allowances for tied endings, a field in a slab, charge in r²SCAN's bands or a semimetal's gap on the k-mesh. They aren't statistical, and leave out the method's own error."}, "search": ["the learned potential PET-MAD, with D3's dispersion, relaxed 48 placings of 3 pairs of endings, and has a work of separation of 2.84 J/m² for this one", "BaAu₂O₄ ends, before relaxing and in one cell of its face, in AuO₂, O₂ at 0.8 Å, Ba₂Au₂ at 1.7 Å, O₂ at 2.7 Å (the cut goes through a plane of Au₂O₄, and leaves it partly filled, with AuO₂)", "ScAlN₂ ends, before relaxing and in one cell of its face, in ScN, AlN at 1.0 Å, AlN at 2.8 Å", "ScAlN₂'s indices are on its ordered cell's axes, and its (010) is the (10-10) face of its parent wurtzite"], "other_endings": ["in the same DFT with BaAu₂O₄ ending in O, AuO₂ at 0.7 Å, O at 1.3 Å, Ba₂Au₂ at 2.3 Å (the cut goes through a plane of O₂, and leaves it partly filled, with O), which ranks 0.23 J/m² behind: valence offset +0.75 eV, conduction offset +1.95 eV, dipole −2.17 eV and work of separation 2.55 J/m², with a bare ionisation energy of 7.32 eV for BaAu₂O₄ and Sc–O nearest across (its joined cell's furthest atom, of O, moved 1.53 Å; less sure, for a field in a slab, next to no gap in the joined cell, states deep in a bare slab's gap, a rearranged joined cell, a rearranged bare slab and the start of a reaction or of mixing)", "in the same DFT with BaAu₂O₄ ending in another arrangement of the same planes, which ranks 0.56 J/m² behind: valence offset +0.60 eV, conduction offset +1.81 eV, dipole −1.93 eV and work of separation 2.18 J/m², with a bare ionisation energy of 6.94 eV for BaAu₂O₄ and N–Au nearest across (its joined cell's furthest atom, of O, moved 0.47 Å; less sure, for a field in a slab, next to no gap in the joined cell and states deep in a bare slab's gap)", "another pair of endings ties with the first, in this ranking or in the potential's alone, so its values could have come first"], "bonding": "shortest distance across 2.10 Å (Sc–O, the film's atom first); contacts within 1.17 times their covalent radii and 0.7 Å of both atoms' shortest: Sc–O 9.1 per nm² at 2.10–2.20 Å, N–Au 1.5 per nm² at 2.13 Å, N–Ba 1.5 per nm² at 2.93 Å", "structure": {"cell_A": [[6.426, 0.0, 0.0], [0.0, 10.284, 0.0], [0.0, 0.0, 56.0]], "symbols": "O O Au O O Ba Ba Au Au O O O O Au Au O O O O Ba Ba Au Au O O O O Au Au O O O O Ba Ba Au Au O O O O Au Au O O O O Ba Ba Au Au O O O O Au Au O O O O Ba Ba Au Au O O O O Au Au O O O O Ba Ba Au Au O O Au O O Sc N Al N N Al N Sc Sc N Al N N Al N Sc Sc N Al N N Al N Sc Sc N Al N N Al N Sc Sc N Al N N Al N Sc Sc N Al N N Al N Sc Sc N Al N N Al N Sc Sc N Al N N Al N Sc Sc N Al N N Al N Sc Sc N Al N N Al N Sc Sc N Al N N Al N Sc Sc N Al N N Al N Sc Sc N Al N N Al N Sc Sc N Al N N Al N Sc Sc N Al N N Al N Sc Sc N Al N N Al N Sc", "substrate_atoms": 84, "positions_from_the_learned_potential_A": [[4.45, 7.69, 7.0], [1.67, 10.25, 7.12], [6.34, 7.29, 7.09], [1.77, 7.36, 7.67], [4.47, 0.34, 7.72], [0.03, 1.73, 8.0], [3.27, 5.44, 8.48], [1.53, 9.11, 8.66], [4.47, 8.9, 8.61], [1.47, 0.51, 9.73], [4.62, 7.2, 9.72], [2.29, 3.1, 9.95], [5.47, 4.66, 9.97], [3.23, 1.34, 10.15], [6.41, 6.41, 10.17], [4.17, 9.87, 10.35], [0.97, 8.14, 10.36], [4.98, 2.15, 10.66], [1.74, 5.59, 10.71], [3.17, 7.73, 11.8], [6.38, 0.01, 11.78], [4.84, 3.86, 11.69], [1.61, 3.85, 11.69], [4.71, 5.62, 12.68], [1.49, 2.09, 12.68], [5.48, 8.19, 13.22], [2.27, 9.8, 13.22], [0.0, 6.43, 13.34], [3.21, 1.29, 13.34], [0.95, 4.66, 13.45], [4.16, 3.05, 13.45], [1.72, 7.23, 13.99], [4.93, 0.48, 13.99], [6.43, 2.57, 14.94], [3.21, 5.14, 14.94], [1.61, 9.0, 14.94], [4.82, 9.0, 14.94], [1.49, 0.48, 15.89], [4.71, 7.23, 15.89], [2.27, 3.05, 16.43], [5.48, 4.66, 16.43], [3.21, 1.29, 16.55], [0.0, 6.43, 16.55], [4.16, 9.8, 16.66], [0.95, 8.19, 16.66], [4.93, 2.09, 17.21], [1.72, 5.62, 17.21], [3.21, 7.71, 18.15], [0.0, 0.0, 18.15], [4.82, 3.86, 18.15], [1.61, 3.86, 18.15], [4.71, 5.62, 19.1], [1.49, 2.09, 19.1], [5.48, 8.19, 19.65], [2.27, 9.8, 19.65], [0.0, 6.43, 19.76], [3.21, 1.29, 19.76], [0.95, 4.66, 19.87], [4.16, 3.05, 19.87], [1.72, 7.23, 20.42], [4.93, 0.48, 20.42], [6.42, 2.65, 21.32], [3.28, 5.16, 21.35], [1.61, 9.0, 21.38], [4.8, 8.99, 21.38], [1.43, 0.48, 22.29], [4.7, 7.27, 22.42], [2.27, 3.04, 22.7], [5.51, 4.74, 22.92], [3.17, 1.25, 22.92], [0.02, 6.48, 23.01], [4.08, 9.74, 23.09], [1.01, 8.24, 23.15], [4.93, 2.03, 23.45], [1.78, 5.7, 23.51], [3.36, 7.34, 24.87], [6.34, 0.09, 24.42], [4.68, 3.6, 24.69], [1.62, 3.94, 24.41], [4.36, 5.05, 26.04], [1.33, 2.21, 25.29], [3.03, 1.39, 25.89], [1.18, 4.89, 26.09], [4.31, 10.07, 26.23], [2.75, 7.08, 49.0], [2.75, 10.22, 49.0], [4.36, 9.7, 48.16], [4.36, 7.77, 47.99], [4.36, 0.05, 46.36], [4.36, 1.92, 46.23], [2.75, 7.55, 45.31], [2.75, 9.69, 45.28], [2.75, 7.13, 43.23], [2.75, 10.11, 43.2], [4.36, 9.64, 42.26], [4.36, 7.76, 42.12], [4.36, 0.04, 40.51], [4.36, 1.93, 40.38], [2.75, 7.54, 39.44], [2.75, 9.7, 39.41], [2.75, 7.13, 37.35], [2.75, 10.11, 37.32], [4.36, 9.64, 36.38], [4.36, 7.76, 36.24], [4.36, 0.04, 34.63], [4.36, 1.93, 34.5], [2.75, 7.54, 33.56], [2.75, 9.7, 33.53], [2.73, 7.11, 31.47], [2.72, 10.12, 31.49], [4.35, 9.63, 30.62], [4.35, 7.75, 30.43], [4.31, 0.09, 28.96], [4.38, 1.97, 28.68], [2.76, 7.53, 27.71], [2.84, 9.59, 27.78], [2.75, 1.94, 49.0], [2.75, 5.07, 49.0], [4.36, 4.56, 48.16], [4.36, 2.63, 47.99], [4.36, 5.19, 46.36], [4.36, 7.06, 46.23], [2.75, 2.41, 45.31], [2.75, 4.55, 45.28], [2.75, 1.99, 43.23], [2.75, 4.97, 43.2], [4.36, 4.5, 42.26], [4.36, 2.61, 42.12], [4.36, 5.19, 40.51], [4.36, 7.07, 40.38], [2.75, 2.4, 39.44], [2.75, 4.56, 39.41], [2.75, 1.99, 37.35], [2.75, 4.97, 37.32], [4.36, 4.5, 36.38], [4.36, 2.61, 36.24], [4.36, 5.19, 34.63], [4.36, 7.07, 34.5], [2.75, 2.4, 33.56], [2.75, 4.56, 33.53], [2.74, 1.99, 31.47], [2.74, 4.97, 31.45], [4.36, 4.53, 30.48], [4.34, 2.65, 30.42], [4.39, 5.19, 28.77], [4.39, 7.07, 28.62], [2.77, 2.46, 27.75], [2.75, 4.77, 27.46], [5.96, 7.08, 49.0], [5.96, 10.22, 49.0], [1.14, 9.7, 48.16], [1.14, 7.77, 47.99], [1.14, 0.05, 46.36], [1.14, 1.92, 46.23], [5.96, 7.55, 45.31], [5.96, 9.69, 45.28], [5.96, 7.13, 43.23], [5.97, 10.11, 43.2], [1.15, 9.64, 42.26], [1.15, 7.76, 42.12], [1.15, 0.04, 40.51], [1.15, 1.93, 40.38], [5.97, 7.54, 39.44], [5.96, 9.7, 39.41], [5.96, 7.13, 37.35], [5.97, 10.11, 37.32], [1.15, 9.64, 36.38], [1.15, 7.76, 36.24], [1.15, 0.04, 34.63], [1.15, 1.93, 34.5], [5.97, 7.54, 33.56], [5.96, 9.7, 33.53], [5.97, 7.1, 31.47], [5.97, 10.14, 31.48], [1.13, 9.65, 30.49], [1.14, 7.78, 30.38], [1.16, 0.06, 28.73], [1.1, 1.94, 28.58], [5.93, 7.77, 27.79], [5.81, 9.8, 27.75], [5.96, 1.94, 49.0], [5.96, 5.07, 49.0], [1.14, 4.56, 48.16], [1.14, 2.63, 47.99], [1.14, 5.19, 46.36], [1.14, 7.06, 46.23], [5.96, 2.41, 45.31], [5.96, 4.55, 45.28], [5.96, 1.99, 43.23], [5.97, 4.97, 43.2], [1.15, 4.5, 42.26], [1.15, 2.61, 42.12], [1.15, 5.19, 40.51], [1.15, 7.07, 40.38], [5.97, 2.4, 39.44], [5.96, 4.56, 39.41], [5.96, 1.99, 37.35], [5.97, 4.97, 37.32], [1.15, 4.5, 36.38], [1.15, 2.61, 36.24], [1.15, 5.19, 34.63], [1.15, 7.07, 34.5], [5.97, 2.4, 33.56], [5.96, 4.56, 33.53], [5.98, 2.01, 31.47], [5.97, 4.95, 31.46], [1.14, 4.51, 30.44], [1.16, 2.62, 30.35], [1.11, 5.22, 28.74], [1.1, 7.11, 28.56], [5.93, 2.44, 27.78], [5.96, 4.53, 27.4]], "relaxed_positions_A": [[4.45, 7.69, 7.0], [1.67, 10.25, 7.12], [6.34, 7.29, 7.09], [1.77, 7.36, 7.67], [4.47, 0.34, 7.72], [0.03, 1.73, 8.0], [3.27, 5.44, 8.48], [1.53, 9.11, 8.66], [4.47, 8.9, 8.61], [1.47, 0.51, 9.73], [4.62, 7.2, 9.72], [2.29, 3.1, 9.95], [5.47, 4.66, 9.97], [3.23, 1.34, 10.15], [6.41, 6.41, 10.17], [4.17, 9.87, 10.35], [0.97, 8.14, 10.36], [4.98, 2.15, 10.66], [1.74, 5.59, 10.71], [3.17, 7.73, 11.8], [6.38, 0.01, 11.78], [4.84, 3.86, 11.69], [1.61, 3.85, 11.69], [4.71, 5.62, 12.68], [1.49, 2.09, 12.68], [5.48, 8.19, 13.22], [2.27, 9.8, 13.22], [0.0, 6.43, 13.34], [3.21, 1.29, 13.34], [0.95, 4.66, 13.45], [4.16, 3.05, 13.45], [1.72, 7.23, 13.99], [4.93, 0.48, 13.99], [6.43, 2.57, 14.94], [3.21, 5.14, 14.94], [1.61, 9.0, 14.94], [4.82, 9.0, 14.94], [1.49, 0.48, 15.89], [4.71, 7.23, 15.89], [2.27, 3.05, 16.43], [5.48, 4.66, 16.43], [3.21, 1.29, 16.55], [0.0, 6.43, 16.55], [4.16, 9.8, 16.66], [0.95, 8.19, 16.66], [4.93, 2.09, 17.21], [1.72, 5.62, 17.21], [3.21, 7.71, 18.15], [0.0, 0.0, 18.15], [4.82, 3.86, 18.15], [1.61, 3.86, 18.15], [4.71, 5.62, 19.1], [1.49, 2.09, 19.1], [5.48, 8.19, 19.65], [2.27, 9.8, 19.65], [0.0, 6.43, 19.76], [3.21, 1.29, 19.76], [0.95, 4.66, 19.87], [4.16, 3.05, 19.87], [1.72, 7.23, 20.42], [4.93, 0.48, 20.42], [6.42, 2.64, 21.31], [3.27, 5.16, 21.33], [1.61, 9.0, 21.37], [4.81, 8.99, 21.38], [1.45, 0.49, 22.28], [4.71, 7.28, 22.42], [2.27, 3.03, 22.72], [5.51, 4.74, 22.9], [3.18, 1.25, 22.92], [0.03, 6.48, 23.01], [4.1, 9.76, 23.09], [1.01, 8.23, 23.14], [4.92, 2.05, 23.46], [1.8, 5.7, 23.49], [3.35, 7.37, 24.81], [6.33, 0.11, 24.36], [4.71, 3.65, 24.69], [1.62, 3.94, 24.4], [4.39, 5.12, 26.0], [1.33, 2.22, 25.29], [3.02, 1.39, 25.9], [1.17, 4.92, 26.05], [4.28, 10.06, 26.2], [2.75, 7.09, 48.99], [2.75, 10.22, 48.98], [4.36, 9.7, 48.14], [4.36, 7.78, 47.98], [4.36, 0.05, 46.34], [4.36, 1.93, 46.21], [2.75, 7.55, 45.29], [2.75, 9.7, 45.26], [2.75, 7.13, 43.21], [2.75, 10.12, 43.18], [4.36, 9.65, 42.24], [4.36, 7.76, 42.1], [4.36, 0.05, 40.49], [4.36, 1.93, 40.36], [2.75, 7.55, 39.42], [2.75, 9.7, 39.39], [2.75, 7.13, 37.33], [2.75, 10.12, 37.3], [4.36, 9.65, 36.36], [4.36, 7.76, 36.22], [4.36, 0.05, 34.62], [4.36, 1.93, 34.48], [2.75, 7.55, 33.54], [2.75, 9.7, 33.51], [2.73, 7.11, 31.46], [2.72, 10.14, 31.45], [4.35, 9.63, 30.6], [4.35, 7.75, 30.41], [4.33, 0.08, 28.91], [4.37, 1.96, 28.67], [2.76, 7.48, 27.68], [2.85, 9.55, 27.77], [2.75, 1.95, 48.99], [2.75, 5.08, 48.98], [4.36, 4.56, 48.14], [4.36, 2.63, 47.98], [4.36, 5.2, 46.34], [4.36, 7.07, 46.21], [2.75, 2.41, 45.29], [2.75, 4.56, 45.26], [2.75, 1.99, 43.21], [2.75, 4.97, 43.18], [4.36, 4.5, 42.24], [4.36, 2.62, 42.1], [4.36, 5.19, 40.49], [4.36, 7.08, 40.36], [2.75, 2.41, 39.42], [2.75, 4.56, 39.39], [2.75, 1.99, 37.33], [2.75, 4.97, 37.3], [4.36, 4.5, 36.36], [4.36, 2.62, 36.22], [4.36, 5.19, 34.62], [4.36, 7.08, 34.48], [2.75, 2.41, 33.54], [2.75, 4.56, 33.51], [2.74, 2.0, 31.46], [2.74, 4.97, 31.42], [4.36, 4.52, 30.47], [4.34, 2.64, 30.4], [4.39, 5.18, 28.75], [4.38, 7.05, 28.63], [2.78, 2.49, 27.71], [2.75, 4.84, 27.43], [5.96, 7.09, 48.99], [5.96, 10.22, 48.98], [1.14, 9.7, 48.14], [1.14, 7.78, 47.98], [1.14, 0.05, 46.34], [1.14, 1.93, 46.21], [5.96, 7.55, 45.29], [5.96, 9.7, 45.26], [5.96, 7.13, 43.21], [5.97, 10.12, 43.18], [1.15, 9.65, 42.24], [1.15, 7.76, 42.1], [1.15, 0.05, 40.49], [1.15, 1.93, 40.36], [5.97, 7.55, 39.42], [5.96, 9.7, 39.39], [5.96, 7.13, 37.33], [5.97, 10.12, 37.3], [1.15, 9.65, 36.36], [1.15, 7.76, 36.22], [1.15, 0.05, 34.62], [1.15, 1.93, 34.48], [5.97, 7.55, 33.54], [5.96, 9.7, 33.51], [5.97, 7.11, 31.46], [5.98, 10.15, 31.45], [1.14, 9.66, 30.47], [1.14, 7.78, 30.36], [1.16, 0.05, 28.67], [1.12, 1.94, 28.55], [5.93, 7.73, 27.8], [5.82, 9.77, 27.71], [5.96, 1.95, 48.99], [5.96, 5.08, 48.98], [1.14, 4.56, 48.14], [1.14, 2.63, 47.98], [1.14, 5.2, 46.34], [1.14, 7.07, 46.21], [5.96, 2.41, 45.29], [5.96, 4.56, 45.26], [5.96, 1.99, 43.21], [5.97, 4.97, 43.18], [1.15, 4.5, 42.24], [1.15, 2.62, 42.1], [1.15, 5.19, 40.49], [1.15, 7.08, 40.36], [5.97, 2.41, 39.42], [5.96, 4.56, 39.39], [5.96, 1.99, 37.33], [5.97, 4.97, 37.3], [1.15, 4.5, 36.36], [1.15, 2.62, 36.22], [1.15, 5.19, 34.62], [1.15, 7.08, 34.48], [5.97, 2.41, 33.54], [5.96, 4.56, 33.51], [5.97, 2.02, 31.46], [5.97, 4.96, 31.43], [1.14, 4.51, 30.43], [1.15, 2.61, 30.31], [1.12, 5.21, 28.72], [1.11, 7.09, 28.58], [5.92, 2.48, 27.78], [5.96, 4.58, 27.38]], "largest_force_eV_per_A": 0.027}, "notes_on_the_results": {"warnings": ["The slab of BaAu₂O₄ carries a field, by which its levels are put 0.38 eV lower at the interface than in its middle. The values are less sure for that.", "Alone, the slab of BaAu₂O₄ has states deep in its gap, as a face that isn't fully reconstructed does. Its bare levels, the dipole and the work may therefore be far from a real surface's, and so may the line-up where the crystals hardly bond.", "The slab of ScAlN₂ carries a field, by which its levels are put 0.20 eV higher at the interface than in its middle. The values are less sure for that.", "The joined cell has next to no gap in r²SCAN, so the offsets depend on how the states there are filled.", "The joined cell has rearranged, moving an atom of O in BaAu₂O₄ by 3.3 Å, and another search could end elsewhere.", "The crystals have begun to react or mix, and the values include that. These atoms have lost at least half of their shortest bonds to their own crystal, and are bonded to the other: 1 O of BaAu₂O₄ (from Au to Sc).", "Alone, the slab of BaAu₂O₄ has rearranged, moving an atom of O by 1.2 Å. Its bare levels are that slab's, and the work is measured against it."]}, "run_times": ["structure search with the learned potential PET-MAD and D3 (212 atoms): 916 s on 16 vCPUs (AMD EPYC).", "r²SCAN+rVV10 potentials and edges of a bulk crystal in our DFT code, 2 runs (8 to 14 atoms): 4 to 7 s each on 16 vCPUs (AMD EPYC).", "HSE06 band edges of a bulk crystal in our DFT code, 2 runs (8 to 14 atoms): 5 to 18 s each on 16 vCPUs (AMD EPYC, Intel Xeon).", "r²SCAN+rVV10 relaxation of a slab in our DFT code, 7 runs (84 to 212 atoms): 161 to 1,855 s each on 16 vCPUs (AMD EPYC, Intel Xeon).", "r²SCAN+rVV10 single point of a slab in our DFT code, 7 runs (84 to 212 atoms): 51 to 744 s each on 16 vCPUs (AMD EPYC, Intel Xeon)."]}